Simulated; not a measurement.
{"material": "P-3m1 Hf₂N₂S(0001) on P6₃mc GaN(10-10)", "family": "junctions of semiconductors and insulators", "design": {"substrate": "GaN", "film": "Hf2N2S", "fit": 1}, "method": "One abrupt interface between two stoichiometric slabs in vacuum, at 0 K, with the film strained to the substrate. Indices are on the axes of each space group's standard setting. Each crystal was relaxed beforehand in r²SCAN+rVV10 in VASP. The learned potential PET-MAD ranked its faces and endings, and with D3 chose the arrangement, and but for magnetic metals and some other magnets set the film's thinning and inner displacements and each slab's far face, which DFT holds as they are. r²SCAN+rVV10 in our DFT code (PAW, 480 eV, dipole correction) relaxed up to 6 Å on each side of the interface, and the same atoms of each slab alone, for up to three pairs of endings. The values are those of the pair with the highest work of separation less the cost of its two cuts, which is the potential's less what the bare slabs gain in DFT. Band edges are those of the unstrained bulk crystals in HSE06, plus any spin–orbit shift from r²SCAN in VASP, lined up by the atoms' potentials in each slab's middle, and followed to the interface along any field there.", "check_against_measurements": {"summary": "The valence offsets were compared with published measurements on 103 pairs, whatever face was measured, and the conduction offsets on 40, many of them derived from measured gaps. They were 0.91 and 0.93 eV off (root mean square). Half of the valence offsets were within 0.38 eV, but 19 missed by over 1 eV, and the worst by 3.9 eV. Sorted afterwards, those with a face that is said to be made neutral by a partly filled plane, or with a warning of a field, did no better than predicting no change, and those with a gap of over 6 eV were about 1.2 eV off. The work and the dipole are unchecked. About a fifth of the library was added after this comparison: most of its magnets, ordered alloys and semimetals, every crystal of over 24 atoms, and those with Pr, Nd or a noble gas.", "properties": {"valence offset": {"bar": "missed, with a mean error in a change of 0.92 eV, against a bar of 0.35 and 1.76 for predicting no change", "least_change_taken_as_resolved": "0.95 eV"}, "conduction offset": {"bar": "missed, with a mean error in a change of 0.70 eV, against a bar of 0.35 and 1.42 for predicting no change", "least_change_taken_as_resolved": "0.95 eV"}}}, "warnings": ["Nothing tests whether the two crystals would react, or whether this interface could be grown. Other faces, endings or oxygen contents can give very different values."], "substrate": {"formula": "GaN", "space_group": "P6_3mc", "lattice_lengths_A": [3.182, 3.182, 5.183], "face": "(10-10)", "cells_in_the_ending": 1, "outer_planes_before_relaxing": "GaN, GaN at 0.9 Å, GaN at 2.8 Å", "hse06_gap_eV": 3.2, "r2scan_rvv10_gap_without_spin_orbit_coupling_eV": 2.32, "spin_orbit_coupling_included": true, "bare_ionisation_energy_eV": 6.54, "bare_electron_affinity_eV": 3.34}, "film": {"formula": "Hf2N2S", "space_group": "P-3m1", "lattice_lengths_A": [3.571, 3.571, 6.394], "face": "(0001)", "cells_in_the_ending": 1, "outer_planes_before_relaxing": "N, Hf at 0.4 Å, S at 2.3 Å", "note": "The lattice lengths are the unstrained crystal's, and the bare levels the strained film's.", "hse06_gap_eV": 1.75, "r2scan_rvv10_gap_without_spin_orbit_coupling_eV": 1.18, "spin_orbit_coupling_included": true, "bare_ionisation_energy_eV": 6.05, "bare_electron_affinity_eV": 4.31}, "fit": "3 cells of Hf₂N₂S(0001) on 2 of GaN(10-10), with [01-10] along [1-21-3], in 33.0 Å² and 116 atoms; the film is strained by +2.9% and −3.2% in the plane and +0.3% along its normal", "values": {"valence_offset_eV": 0.76, "conduction_offset_eV": -0.69, "work_of_separation_J_per_m2": 1.66, "shortest_distance_across_A": 2.06, "interface_dipole_eV": 0.28, "alignment": "straddling (type I), with the lower conduction edge in Hf₂N₂S and the higher valence edge in Hf₂N₂S"}, "standard_errors": {}, "definitions": {"valence_offset_eV": "The film's valence edge less the substrate's.", "conduction_offset_eV": "The film's conduction edge less the substrate's.", "work_of_separation_J_per_m2": "The energy to part the interface into two relaxed slabs, with the film still strained.", "shortest_distance_across_A": "The shortest distance between an atom of the substrate and one of the film.", "interface_dipole_eV": "How far joining raises the film's levels against the substrate's, from where a common vacuum level puts them."}, "search": ["the learned potential PET-MAD, with D3's dispersion, relaxed 32 placings, and has a work of separation of 1.65 J/m² for this one", "GaN ends, before relaxing and in one cell of its face, in GaN, GaN at 0.9 Å, GaN at 2.8 Å", "Hf₂N₂S ends, before relaxing and in one cell of its face, in N, Hf at 0.4 Å, S at 2.3 Å"], "other_endings": [], "bonding": "shortest distance across 2.06 Å (N–Ga, the film's atom first); contacts within 1.17 times their covalent radii and 0.7 Å of both atoms' shortest: N–Ga 6.1 per nm² at 2.06–2.08 Å, Hf–N 6.1 per nm² at 2.20–2.28 Å", "structure": {"cell_A": [[3.182, 5.183, 0.0], [-3.182, 5.183, 0.0], [0.0, 0.0, 57.6]], "symbols": "Ga N Ga N Ga N Ga N Ga N Ga N Ga N Ga N Ga N Ga N Ga N Ga N Ga N Ga N Ga N Ga N Ga N Ga N Ga N Ga N Ga N Ga N Ga N Ga N Ga N Ga N Ga N Ga N N Hf S Hf N N Hf S Hf N N Hf S Hf N N Hf S Hf N N Hf S Hf N N Hf S Hf N N Hf S Hf N N Hf S Hf N N Hf S Hf N N Hf S Hf N N Hf S Hf N N Hf S Hf N", "substrate_atoms": 56, "positions_from_the_learned_potential_A": [[-0.0, 10.2, 7.36], [0.0, 8.41, 7.09], [1.59, 2.61, 7.9], [-1.59, 5.84, 7.97], [1.59, 5.16, 9.87], [1.59, 3.22, 9.82], [0.0, 2.61, 10.72], [-0.0, 0.65, 10.73], [-0.0, 10.37, 12.57], [-0.0, 8.41, 12.57], [-1.59, 7.77, 13.49], [-1.59, 5.82, 13.49], [1.59, 5.18, 15.33], [1.59, 3.23, 15.33], [0.0, 2.59, 16.25], [0.0, 0.64, 16.25], [-0.0, 10.37, 18.08], [-0.0, 8.41, 18.08], [-1.59, 7.77, 19.0], [-1.59, 5.82, 19.0], [1.58, 5.19, 20.83], [1.61, 3.24, 20.82], [0.05, 2.59, 21.73], [-0.03, 0.64, 21.76], [3.01, 5.21, 23.63], [-0.02, 8.45, 23.58], [-1.45, 7.53, 24.48], [-1.68, 5.59, 24.47], [-0.0, 5.01, 7.36], [0.0, 3.22, 7.09], [-1.59, 2.61, 7.9], [1.59, 5.84, 7.97], [-1.59, 5.16, 9.87], [-1.59, 3.22, 9.82], [0.0, 7.79, 10.72], [-0.0, 5.83, 10.73], [-0.0, 5.18, 12.57], [-0.0, 3.23, 12.57], [1.59, 7.77, 13.49], [1.59, 5.82, 13.49], [-1.59, 5.18, 15.33], [-1.59, 3.23, 15.33], [0.0, 7.77, 16.25], [0.0, 5.82, 16.25], [-0.0, 5.18, 18.08], [-0.0, 3.23, 18.08], [1.59, 7.77, 19.0], [1.59, 5.82, 19.0], [-1.61, 5.18, 20.85], [-1.57, 3.23, 20.85], [0.01, 7.78, 21.74], [-0.02, 5.82, 21.76], [0.03, 5.2, 23.6], [0.21, 3.24, 23.56], [-1.48, 2.81, 24.33], [1.48, 6.09, 24.51], [-1.84, 5.04, 50.51], [2.42, 5.04, 49.97], [0.27, 1.58, 48.08], [-1.92, 5.04, 46.18], [2.36, 5.04, 45.73], [-1.95, 5.04, 44.01], [2.34, 5.04, 43.57], [0.21, 1.58, 41.67], [-1.92, 5.04, 39.77], [2.36, 5.04, 39.32], [-1.95, 5.04, 37.6], [2.34, 5.04, 37.15], [0.21, 1.58, 35.26], [-1.92, 5.04, 33.36], [2.36, 5.04, 32.91], [-1.95, 5.04, 31.2], [2.35, 5.03, 30.76], [0.08, 1.57, 28.84], [-1.84, 5.07, 26.59], [2.48, 4.84, 26.59], [1.34, 6.77, 50.51], [-0.76, 6.76, 49.97], [0.27, 8.49, 48.08], [1.26, 6.76, 46.18], [-0.82, 6.76, 45.73], [1.24, 6.76, 44.01], [-0.84, 6.76, 43.57], [0.21, 8.49, 41.67], [1.26, 6.76, 39.77], [-0.82, 6.76, 39.32], [1.24, 6.76, 37.6], [-0.84, 6.76, 37.15], [0.21, 8.49, 35.26], [1.26, 6.76, 33.36], [-0.82, 6.76, 32.91], [1.22, 6.74, 31.2], [-0.86, 6.79, 30.75], [0.12, 8.47, 28.99], [1.33, 6.58, 26.71], [-0.81, 7.03, 26.4], [1.34, 3.31, 50.51], [-0.76, 3.31, 49.97], [0.27, 5.03, 48.08], [1.26, 3.31, 46.18], [-0.82, 3.31, 45.73], [1.24, 3.31, 44.01], [-0.84, 3.31, 43.57], [0.21, 5.03, 41.67], [1.26, 3.31, 39.77], [-0.82, 3.31, 39.32], [1.24, 3.31, 37.6], [-0.84, 3.31, 37.15], [0.21, 5.03, 35.26], [1.26, 3.31, 33.36], [-0.82, 3.31, 32.91], [1.19, 3.33, 31.2], [-0.88, 3.3, 30.74], [0.03, 5.12, 28.71], [1.36, 3.34, 27.31], [-0.9, 3.21, 26.27]], "relaxed_positions_A": [[-0.0, 10.2, 7.36], [0.0, 8.41, 7.09], [1.59, 2.61, 7.9], [-1.59, 5.84, 7.97], [1.59, 5.16, 9.87], [1.59, 3.22, 9.82], [0.0, 2.61, 10.72], [-0.0, 0.65, 10.73], [0.0, 10.37, 12.57], [0.0, 8.41, 12.57], [-1.59, 7.77, 13.49], [-1.59, 5.82, 13.49], [1.59, 5.18, 15.33], [1.59, 3.23, 15.33], [0.0, 2.59, 16.25], [0.0, 0.64, 16.25], [0.0, 10.37, 18.08], [0.0, 8.41, 18.08], [-1.59, 7.77, 19.0], [-1.59, 5.82, 19.0], [1.58, 5.19, 20.83], [1.61, 3.24, 20.81], [0.04, 2.59, 21.73], [-0.03, 0.64, 21.77], [3.0, 5.2, 23.63], [-0.03, 8.44, 23.58], [-1.46, 7.52, 24.48], [-1.69, 5.58, 24.47], [-0.0, 5.01, 7.36], [0.0, 3.22, 7.09], [-1.59, 2.61, 7.9], [1.59, 5.84, 7.97], [-1.59, 5.16, 9.87], [-1.59, 3.22, 9.82], [0.0, 7.79, 10.72], [-0.0, 5.83, 10.73], [0.0, 5.18, 12.57], [0.0, 3.23, 12.57], [1.59, 7.77, 13.49], [1.59, 5.82, 13.49], [-1.59, 5.18, 15.33], [-1.59, 3.23, 15.33], [0.0, 7.77, 16.25], [0.0, 5.82, 16.25], [0.0, 5.18, 18.08], [0.0, 3.23, 18.08], [1.59, 7.77, 19.0], [1.59, 5.82, 19.0], [-1.61, 5.18, 20.86], [-1.57, 3.23, 20.85], [0.0, 7.78, 21.74], [-0.02, 5.82, 21.76], [0.03, 5.19, 23.61], [0.21, 3.24, 23.56], [-1.48, 2.8, 24.33], [1.47, 6.08, 24.51], [-1.82, 5.03, 50.53], [2.45, 5.03, 49.99], [0.3, 1.57, 48.1], [-1.89, 5.03, 46.2], [2.39, 5.02, 45.75], [-1.92, 5.03, 44.03], [2.36, 5.02, 43.58], [0.24, 1.57, 41.69], [-1.89, 5.03, 39.79], [2.39, 5.02, 39.34], [-1.92, 5.03, 37.62], [2.36, 5.02, 37.17], [0.24, 1.57, 35.27], [-1.89, 5.03, 33.38], [2.39, 5.02, 32.93], [-1.91, 5.03, 31.21], [2.38, 5.02, 30.77], [0.11, 1.55, 28.83], [-1.85, 5.06, 26.61], [2.47, 4.84, 26.58], [1.37, 6.75, 50.53], [-0.74, 6.75, 49.99], [0.3, 8.48, 48.1], [1.29, 6.75, 46.2], [-0.79, 6.75, 45.75], [1.26, 6.75, 44.03], [-0.82, 6.75, 43.58], [0.24, 8.48, 41.69], [1.29, 6.75, 39.79], [-0.79, 6.75, 39.34], [1.26, 6.75, 37.62], [-0.82, 6.75, 37.17], [0.24, 8.48, 35.27], [1.29, 6.75, 33.38], [-0.79, 6.75, 32.93], [1.25, 6.73, 31.21], [-0.83, 6.77, 30.76], [0.17, 8.46, 28.99], [1.32, 6.59, 26.72], [-0.81, 7.01, 26.39], [1.37, 3.3, 50.53], [-0.74, 3.3, 49.99], [0.3, 5.02, 48.1], [1.29, 3.3, 46.2], [-0.79, 3.3, 45.75], [1.26, 3.3, 44.03], [-0.82, 3.3, 43.58], [0.24, 5.02, 41.69], [1.29, 3.3, 39.79], [-0.79, 3.3, 39.34], [1.26, 3.3, 37.62], [-0.82, 3.3, 37.17], [0.24, 5.02, 35.27], [1.29, 3.3, 33.38], [-0.79, 3.3, 32.93], [1.22, 3.31, 31.2], [-0.85, 3.28, 30.76], [0.05, 5.12, 28.71], [1.39, 3.33, 27.33], [-0.92, 3.21, 26.27]], "largest_force_eV_per_A": 0.012}, "run_times": ["structure search with the learned potential PET-MAD and D3 (116 atoms): 182 s on 16 vCPUs (AMD EPYC).", "r²SCAN+rVV10 potentials and edges of a bulk crystal in our DFT code, 2 runs (4 to 5 atoms): 5 to 6 s each on 16 vCPUs (AMD EPYC, Intel Xeon).", "HSE06 band edges of a bulk crystal in our DFT code, 2 runs (4 to 5 atoms): 7 to 9 s each on 16 vCPUs (AMD EPYC, Intel Xeon).", "r²SCAN+rVV10 relaxation of a slab in our DFT code, 3 runs (56 to 116 atoms): 67 to 620 s each on 16 vCPUs (AMD EPYC, Intel Xeon).", "r²SCAN+rVV10 single point of a slab in our DFT code, 3 runs (56 to 116 atoms): 46 to 116 s each on 16 vCPUs (AMD EPYC, Intel Xeon)."]}